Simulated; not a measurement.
{"property": "how strain changes a point defect's energies", "host": "monoclinic HfO2", "formula": "HfO2", "defect": "Si on a site of Hf paired with Sr on a site of Hf", "symbol": "Si_Hf–Sr_Hf", "method": "Plane-wave PAW DFT, in a supercell of 144 sites with one k-point away from Γ, Gaussian smearing of 0.01 eV and no symmetry, at 0 K and without vibrations, dispersion or spin–orbit coupling. Each charge starts from its own lowest site, structure and spin, which a search of many sites, rebonded shapes and random moves had found in r²SCAN and HSE06, without strain and with an older build. HSE06 relaxed the atoms to 0.005 eV/Å without strain, and to 0.01 at each strain of the series. DD-r²SCAN and r²SCAN each moved the atoms again, without strain. Each method has its own lattice and elastic constants, and its cutoff's middle is 510 eV in HSE06, 570 eV in DD-r²SCAN and 570 eV in r²SCAN. DD-r²SCAN is a dielectric-dependent global hybrid on r²SCAN, whose 22.0% of exact exchange is the inverse of r²SCAN's optical permittivity. Each relaxed cell was searched for lower electronic states. A strained one starts from the unstrained structure and magnetic order, so another form may come lower under strain. Dipoles come from the stress less the perfect supercell's, averaged over the defect's own symmetry. Charged formation energies have Kumagai and Oba's correction, with r²SCAN's static permittivity and its slope in the strain. Their dipoles take the band edge's own slope, in place of the program's estimated offset.", "known_error": "Against measurements, and as a share of their mean size, HSE06 missed the volumes of 12 dopants in Si, Ge, GaAs and diamond by 20% on average, the pressure shifts of 16 levels in Si, Ge, GaAs and InP by 19%, and the traceless dipoles of 6 defects in Si and diamond by 26%, with every clear sign right. Most of those levels' shifts are largely the band's own. No other host was checked, and so no oxide or nitride.", "definitions": "Strain and stress are positive in tension. The conventional cell's a lies along x and its b in the plane of x and y, and tensors are listed as xx, yy, zz, yz, xz and xy. The elastic dipole is minus the formation energy's slope in the strain, with the atoms' chemical potentials fixed. The relaxation volume is that energy's slope in the pressure, where 1 Å³ is 6.24 meV/GPa. It's the crystal's change of volume at a fixed number of sites. An atom's listed neighbours are only its nearest, and may leave out bonds that are over about a tenth longer. A charged defect's values depend on where its electrons go, and have the Fermi level tied to the valence band's top unless they name the conduction band. Where a strain splits either edge, dipoles and slopes take its mean, while the series takes the highest valence state and the lowest conduction one. Under biaxial strain the crystal is a film on the named plane with a free face, and under uniaxial stress a bar along the named direction with free sides, both by linear elasticity. The values hold only for the printed form and its copies under the host's symmetry. Any form on an unlike site or along an unlike bond wasn't strained, though it can lie close in energy and have slopes of the other sign.", "notes": ["By the search it can also take the charge -4, 0 and +1, at which it wasn't strained."], "host_crystal": {"space_group": "P2_1/c", "a_b_c_Å": {"HSE06": [5.127, 5.174, 5.302], "DD-r²SCAN": [5.102, 5.164, 5.274], "r²SCAN": [5.113, 5.182, 5.295]}, "β_in_HSE06_degrees": 99.6, "volume_per_atom_Å3": {"HSE06": 11.56, "DD-r²SCAN": 11.42, "r²SCAN": 11.53}, "bulk_modulus_GPa": {"HSE06": 209, "DD-r²SCAN": 202, "r²SCAN": 195}, "elastic_constants_in_HSE06_GPa": {"C11": 358, "C12": 180, "C13": 107, "C15": 45, "C22": 421, "C23": 174, "C25": -9, "C33": 305, "C35": 2, "C44": 97, "C46": -11, "C55": 101, "C66": 141}, "band_gap_eV": {"HSE06": 5.72, "DD-r²SCAN": 6.59, "r²SCAN": 4.59}, "gap_under_pressure_meV_per_GPa": {"HSE06": 0.4, "DD-r²SCAN": 7.8, "r²SCAN": 5.4}, "dipole_to_add_per_unit_charge_for_the_conduction_band_in_HSE06_eV": [0.9, 1.7, -2.1, 0.0, -2.7, 0.0]}, "states": [{"charge": -2, "net_spin_μB": 0, "structure_in_HSE06": {"point_group_within_0.1_Å": "1", "in_words": "One Sr has 7 O at 2.26 to 2.56 Å and 1 Si at 3.04 Å, and lies 0.25 Å from a site of Hf, which in the perfect crystal has 7 neighbours at a mean 2.15 Å. One Si has 4 O at 1.61 to 1.71 Å, and lies 0.56 Å from a site of Hf, which in the perfect crystal has 7 neighbours at a mean 2.15 Å. The host's other largest moves are O by 0.76 Å, O by 0.56 Å, O by 0.52 Å and O by 0.35 Å.", "nearest_atoms_Å": ["Sr 0.89 0.10 1.23", "Si -0.88 -0.10 -1.23", "O 0.35 0.90 -0.96", "O -0.20 -1.45 -1.91", "O -1.14 -0.76 0.26", "O -1.91 0.88 -2.17", "O -0.19 1.95 1.95", "O 1.89 -1.38 2.71", "O 2.27 -1.42 -0.12", "O 2.26 1.37 2.92", "O 2.74 1.45 0.07", "O -0.98 -1.46 3.21", "O -3.46 -1.51 0.13"]}, "Bader_charges_and_volumes_in_HSE06": "Sr +1.60 e and 14.4 Å³; Si +3.28 e and 3.1 Å³; the perfect host's Hf +2.77 e and 9.8 Å³; the perfect host's O -1.39 e and 12.5 Å³", "elastic_dipole_eV": {"HSE06": [24.8, 8.1, 12.1, 8.4, -2.6, 4.3], "DD-r²SCAN": [26.3, 8.1, 14.6, 9.2, -2.7, 4.4], "r²SCAN": [25.5, 8.2, 13.8, 8.7, -2.2, 4.3]}, "relaxation_volume_Å3": {"HSE06": 13.2, "DD-r²SCAN": 15.7, "r²SCAN": 15.5}, "relaxation_volume_with_the_Fermi_level_at_the_conduction_band_Å3": {"HSE06": 13.1, "DD-r²SCAN": 13.2, "r²SCAN": 13.7}, "slopes_of_the_formation_energy": {"meV_per_%_of_biaxial_strain": {"(0 0 1)": {"HSE06": -227, "DD-r²SCAN": -212, "r²SCAN": -213}}, "meV_per_%_of_strain_under_uniaxial_stress": {"[1 0 0]": {"HSE06": -214, "DD-r²SCAN": -234, "r²SCAN": -222}}}}], "agreement_of_the_methods": "Each of the defect's volumes and slopes has 3 methods. Of the 4 that aren't close to zero, they agree on every sign, and their range is a median 8% of the largest size.", "series_in_HSE06": {"hydrostatic_pressure": {"volume_change_%": [-1.5, 0.0, 1.5], "pressure_GPa": [3.05, 0.0, -3.16], "band_gap_eV": [5.732, 5.718, 5.723], "charge_-2": {"change_in_formation_energy_meV": [267, 0, -247], "mean_distance_from_Sr_to_its_6_nearest_O_Å": [2.381, 2.391, 2.403], "mean_distance_from_Si_to_its_4_nearest_O_Å": [1.66, 1.66, 1.662]}}, "biaxial_strain_on_(0 0 1)": {"strain_%": [-2.0, -1.0, 0.0, 1.0, 2.0], "stress_GPa": [-8.91, -4.41, 0.0, 4.24, 8.28], "volume_change_per_unit_strain": 1.08, "band_gap_eV": [5.882, 5.782, 5.718, 5.67, 5.63], "rise_of_the_valence_top_beyond_its_mean_slope_meV": [-37, -8, 0, -7, -28], "charge_-2": {"change_in_formation_energy_meV": [424, 215, 0, -231, -482], "mean_distance_from_Sr_to_its_6_nearest_O_Å": [2.373, 2.381, 2.391, 2.402, 2.412], "mean_distance_from_Si_to_its_4_nearest_O_Å": [1.653, 1.657, 1.66, 1.663, 1.664]}}, "uniaxial_stress_along_[1 0 0]": {"strain_%": [-1.0, 0.0, 1.0], "stress_GPa": [-2.48, 0.0, 2.59], "volume_change_per_unit_strain": 0.49, "band_gap_eV": [5.737, 5.718, 5.7], "charge_-2": {"change_in_formation_energy_meV": [208, 0, -218], "mean_distance_from_Sr_to_its_6_nearest_O_Å": [2.389, 2.391, 2.394], "mean_distance_from_Si_to_its_4_nearest_O_Å": [1.66, 1.66, 1.66]}}}, "run_times": ["HSE06 relaxation and search for lower states of the perfect supercell, in the DFT code (144 atoms): 42 s on one H200.", "HSE06 relaxation and search for lower states, in the DFT code (144 atoms): 41 s on one H100.", "HSE06 relaxations and searches for lower states under strain of the perfect supercell, in the DFT code, 2 runs (144 atoms): 76 to 92 s each on one H200.", "HSE06 relaxations and searches for lower states under strain of the perfect supercell, in the DFT code (144 atoms): 138 s on one H100.", "HSE06 relaxations and searches for lower states under strain, in the DFT code (144 atoms): 274 s on one H100.", "DD-r²SCAN relaxation and search for lower states of the perfect supercell, in the DFT code (144 atoms): 56 s on one H200.", "DD-r²SCAN relaxation and search for lower states, in the DFT code (144 atoms): 66 s on one H100.", "r²SCAN relaxation and search for lower states of the perfect supercell, in the DFT code (144 atoms): 178 s on 16 vCPUs (AMD EPYC).", "r²SCAN relaxation and search for lower states, in the DFT code (144 atoms): 272 s on 16 vCPUs (Intel Xeon 6975P-C)."]}